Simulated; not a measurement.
{"material": "F-43m CdTe(110) on R-3m RbNdSe₂(10-14)", "family": "junctions of semiconductors and insulators", "design": {"substrate": "RbNdSe2", "film": "CdTe", "fit": 1}, "method": "One abrupt interface between two stoichiometric slabs in vacuum, at 0 K, with the film strained to the substrate. Indices are on the axes of each space group's standard setting. Each crystal was relaxed beforehand in r²SCAN+rVV10 in VASP. The learned potential PET-MAD ranked its faces and endings, and with D3 chose the arrangement, and but for magnetic metals and some other magnets set the film's thinning and inner displacements and each slab's far face, which DFT holds as they are. r²SCAN+rVV10 in our DFT code (PAW, 480 eV, dipole correction) relaxed up to 6 Å on each side of the interface, and the same atoms of each slab alone, for up to three pairs of endings. The values are those of the pair with the highest work of separation less the cost of its two cuts, which is the potential's less what the bare slabs gain in DFT. Band edges are those of the unstrained bulk crystals in HSE06, plus any spin–orbit shift from r²SCAN in VASP, lined up by the atoms' potentials in each slab's middle, and followed to the interface along any field there.", "check_against_measurements": {"summary": "The valence offsets were compared with published measurements on 103 pairs, whatever face was measured, and the conduction offsets on 40, many of them derived from measured gaps. They were 0.91 and 0.93 eV off (root mean square). Half of the valence offsets were within 0.38 eV, but 19 missed by over 1 eV, and the worst by 3.9 eV. Sorted afterwards, those with a face that is said to be made neutral by a partly filled plane, or with a warning of a field, did no better than predicting no change, and those with a gap of over 6 eV were about 1.2 eV off. The work and the dipole are unchecked. About a fifth of the library was added after this comparison: most of its magnets, ordered alloys and semimetals, every crystal of over 24 atoms, and those with Pr, Nd or a noble gas.", "properties": {"valence offset": {"bar": "missed, with a mean error in a change of 0.92 eV, against a bar of 0.35 and 1.76 for predicting no change", "least_change_taken_as_resolved": "0.95 eV"}, "conduction offset": {"bar": "missed, with a mean error in a change of 0.70 eV, against a bar of 0.35 and 1.42 for predicting no change", "least_change_taken_as_resolved": "0.95 eV"}}}, "known_limit": "Our DFT code often warns that a k-mesh, which is shifted off Γ, lacks the crystal's symmetry. For 107 bulk crystals with that warning, the HSE06 gaps were within 0.1 eV of VASP's. Its effect on the slabs is untested.", "warnings": ["The 4f electrons of Nd are held in the core, as for a trivalent atom, by pslibrary's PAW files with an added f projector that was set by agreement with VASP.", "In real RbNdSe₂, 4f levels can lie inside this gap, which may then be narrower, and neither code has them.", "Nothing tests how far the two crystals would react in time, or whether this interface could be grown. Other faces, endings or oxygen contents can give very different values."], "substrate": {"formula": "RbNdSe2", "space_group": "R-3m", "lattice_lengths_A": [4.344, 4.344, 23.773], "face": "(10-14)", "cells_in_the_ending": 1, "outer_planes_before_relaxing": "RbNdSe, Se at 0.4 Å", "on_the_relaxed_bare_face": "each element's outermost atom lies at a depth of 0.0 Å for Rb, 0.0 Å for Se and 0.4 Å for Nd", "hse06_gap_eV": 2.51, "r2scan_rvv10_gap_without_spin_orbit_coupling_eV": 2.18, "spin_orbit_coupling_included": true, "bare_ionisation_energy_eV": 4.92, "bare_electron_affinity_eV": 2.41}, "film": {"formula": "CdTe", "space_group": "F-43m", "lattice_lengths_A": [6.527, 6.527, 6.527], "face": "(110)", "cells_in_the_ending": 1, "outer_planes_before_relaxing": "CdTe, CdTe at 2.3 Å", "on_the_relaxed_bare_face": "each element's outermost atom lies at a depth of 0.0 Å for Te and 0.8 Å for Cd", "note": "The lattice lengths are the unstrained crystal's, and the bare levels the strained film's.", "hse06_gap_eV": 1.29, "r2scan_rvv10_gap_without_spin_orbit_coupling_eV": 1.17, "spin_orbit_coupling_included": true, "bare_ionisation_energy_eV": 5.46, "bare_electron_affinity_eV": 4.17}, "fit": "4 cells of CdTe(110) on 3 of RbNdSe₂(10-14), with [1-10] along [20-2-1], in 122.2 Å² and 152 atoms; the film is strained by +1.6% and −0.2% in the plane and −0.3% along its normal", "values": {"valence_offset_eV": 0.33, "conduction_offset_eV": -0.88, "work_of_separation_J_per_m2": 0.39, "shortest_distance_across_A": 2.72, "interface_dipole_eV": 0.87, "alignment": "straddling (type I), with the lower conduction edge in CdTe and the higher valence edge in CdTe"}, "standard_errors": {}, "definitions": {"valence_offset_eV": "The film's valence edge less the substrate's.", "conduction_offset_eV": "The film's conduction edge less the substrate's.", "work_of_separation_J_per_m2": "The energy to part the interface into two relaxed slabs, with the film still strained.", "shortest_distance_across_A": "The shortest distance between an atom of the substrate and one of the film.", "interface_dipole_eV": "How far joining raises the film's levels against the substrate's, from where a common vacuum level puts them."}, "search": ["the learned potential PET-MAD, with D3's dispersion, relaxed 32 placings, and has a work of separation of 0.43 J/m² for this one", "RbNdSe₂ ends, before relaxing and in one cell of its face, in RbNdSe, Se at 0.4 Å", "CdTe ends, before relaxing and in one cell of its face, in CdTe, CdTe at 2.3 Å", "the potential has no spin, and was given La in place of Nd"], "other_endings": [], "bonding": "shortest distance across 2.72 Å (Cd–Se, the film's atom first); contacts within 1.17 times their covalent radii and 0.7 Å of both atoms' shortest: Cd–Se 1.6 per nm² at 2.72–2.75 Å, Te–Nd 1.6 per nm² at 3.30–3.33 Å, Te–Rb 2.5 per nm² at 3.42–3.97 Å", "structure": {"cell_A": [[0.0, 9.378, 0.0], [-13.032, 0.0, 0.0], [0.0, 0.0, 53.76]], "symbols": "Se Rb Nd Se Se Rb Nd Se Se Rb Nd Se Se Rb Nd Se Se Rb Nd Se Se Rb Nd Se Se Rb Nd Se Se Rb Nd Se Se Rb Nd Se Se Rb Nd Se Se Rb Nd Se Se Rb Nd Se Se Rb Nd Se Se Rb Nd Se Se Rb Nd Se Se Rb Nd Se Se Rb Nd Se Se Rb Nd Se Cd Te Cd Te Cd Te Cd Te Cd Te Cd Te Cd Te Cd Te Cd Te Cd Te Cd Te Cd Te Cd Te Cd Te Cd Te Cd Te Cd Te Cd Te Cd Te Cd Te Cd Te Cd Te Cd Te Cd Te Cd Te Cd Te Cd Te Cd Te Cd Te Cd Te Cd Te Cd Te Cd Te Cd Te Cd Te Cd Te Cd Te Cd Te Cd Te Cd Te", "substrate_atoms": 72, "positions_from_the_learned_potential_A": [[-4.34, 1.82, 6.73], [-6.51, 8.51, 6.78], [-6.52, 3.74, 7.11], [-4.34, 5.84, 7.12], [-6.52, 3.88, 10.03], [-4.34, 1.23, 10.13], [-4.35, 5.98, 10.12], [-6.52, 8.02, 10.32], [-4.34, 6.0, 13.18], [-6.52, 3.34, 13.37], [-6.52, 8.03, 13.37], [-4.34, 0.69, 13.57], [-6.52, 8.01, 16.36], [-4.34, 5.35, 16.55], [-4.34, 0.67, 16.55], [-6.52, 2.7, 16.75], [-4.36, 0.68, 19.56], [-6.48, 7.43, 19.87], [-6.52, 2.76, 19.8], [-4.35, 4.8, 19.93], [-6.49, 2.79, 22.82], [-8.59, 0.11, 22.96], [-8.69, 4.78, 23.09], [-6.42, 6.8, 23.67], [-13.03, 1.82, 6.73], [-2.17, 8.51, 6.78], [-2.17, 3.74, 7.11], [-0.0, 5.84, 7.12], [-2.17, 3.88, 10.03], [-13.03, 1.23, 10.13], [-0.0, 5.98, 10.12], [-2.17, 8.02, 10.32], [0.0, 6.0, 13.18], [-2.17, 3.34, 13.37], [-2.17, 8.03, 13.37], [-0.0, 0.69, 13.57], [-2.17, 8.01, 16.36], [0.0, 5.35, 16.55], [-0.0, 0.67, 16.55], [-2.17, 2.7, 16.75], [-13.02, 0.68, 19.58], [-2.15, 7.42, 19.7], [-2.16, 2.7, 19.77], [-13.01, 4.79, 19.93], [-2.14, 2.73, 22.71], [-4.35, 0.12, 22.88], [-4.24, 4.83, 22.95], [-2.15, 6.85, 22.93], [-8.68, 1.82, 6.73], [-10.85, 8.51, 6.78], [-10.86, 3.74, 7.11], [-8.69, 5.84, 7.12], [-10.86, 3.88, 10.03], [-8.69, 1.23, 10.13], [-8.69, 5.98, 10.12], [-10.86, 8.02, 10.32], [-8.69, 6.0, 13.18], [-10.86, 3.34, 13.37], [-10.86, 8.03, 13.37], [-8.69, 0.69, 13.57], [-10.86, 8.01, 16.36], [-8.69, 5.35, 16.55], [-8.69, 0.67, 16.55], [-10.86, 2.7, 16.75], [-8.67, 0.66, 19.59], [-10.9, 7.46, 19.87], [-10.85, 2.7, 19.83], [-8.69, 4.84, 20.07], [-10.9, 2.77, 22.82], [-0.11, 0.16, 23.7], [-0.08, 4.84, 22.88], [-10.96, 6.85, 23.3], [-1.12, 4.65, 46.23], [-12.88, 2.3, 47.03], [-4.91, 2.3, 44.62], [-3.3, 4.65, 44.51], [-1.59, 4.63, 42.25], [-13.02, 2.29, 42.25], [-11.36, 2.29, 39.95], [-3.25, 4.63, 39.95], [-1.59, 4.63, 37.65], [-13.02, 2.29, 37.65], [-4.85, 2.29, 35.35], [-3.25, 4.63, 35.35], [-1.59, 4.63, 33.05], [-13.02, 2.29, 33.05], [-4.85, 2.29, 30.75], [-3.25, 4.63, 30.75], [-1.6, 4.77, 28.45], [-0.14, 2.3, 28.5], [-4.42, 2.25, 26.72], [-3.25, 4.69, 26.1], [-7.64, 4.65, 46.23], [-6.36, 2.3, 47.03], [-11.43, 2.3, 44.62], [-9.81, 4.65, 44.51], [-8.11, 4.63, 42.25], [-6.51, 2.29, 42.25], [-4.85, 2.29, 39.95], [-9.76, 4.63, 39.95], [-8.11, 4.63, 37.65], [-6.51, 2.29, 37.65], [-11.36, 2.29, 35.35], [-9.76, 4.63, 35.35], [-8.11, 4.63, 33.05], [-6.51, 2.29, 33.05], [-11.36, 2.29, 30.75], [-9.76, 4.63, 30.75], [-7.95, 4.72, 28.6], [-6.54, 2.28, 28.51], [-10.99, 2.35, 26.84], [-9.5, 4.59, 26.27], [-1.12, 9.34, 46.23], [-12.88, 6.99, 47.03], [-4.91, 6.99, 44.62], [-3.3, 9.34, 44.51], [-1.59, 9.32, 42.25], [-13.02, 6.98, 42.25], [-11.36, 6.98, 39.95], [-3.25, 9.32, 39.95], [-1.59, 9.32, 37.65], [-13.02, 6.98, 37.65], [-4.85, 6.98, 35.35], [-3.25, 9.32, 35.35], [-1.59, 9.32, 33.05], [-13.02, 6.98, 33.05], [-4.85, 6.98, 30.75], [-3.25, 9.32, 30.75], [-1.61, 9.18, 28.45], [-12.88, 6.97, 28.28], [-4.96, 7.03, 25.99], [-3.15, 9.26, 26.09], [-7.64, 9.34, 46.23], [-6.36, 6.99, 47.03], [-11.43, 6.99, 44.62], [-9.81, 9.34, 44.51], [-8.11, 9.32, 42.25], [-6.51, 6.98, 42.25], [-4.85, 6.98, 39.95], [-9.76, 9.32, 39.95], [-8.11, 9.32, 37.65], [-6.51, 6.98, 37.65], [-11.36, 6.98, 35.35], [-9.76, 9.32, 35.35], [-8.11, 9.32, 33.05], [-6.51, 6.98, 33.05], [-11.36, 6.98, 30.75], [-9.76, 9.32, 30.75], [-8.09, 9.28, 28.51], [-6.42, 7.03, 28.41], [-11.0, 6.97, 26.07], [-9.65, 0.04, 26.21]], "relaxed_positions_A": [[-4.34, 1.82, 6.73], [-6.51, 8.51, 6.78], [-6.52, 3.74, 7.11], [-4.34, 5.84, 7.12], [-6.52, 3.88, 10.03], [-4.34, 1.23, 10.13], [-4.35, 5.98, 10.12], [-6.52, 8.02, 10.32], [-4.34, 6.0, 13.18], [-6.52, 3.34, 13.37], [-6.52, 8.03, 13.37], [-4.34, 0.69, 13.57], [-6.52, 8.01, 16.36], [-4.34, 5.35, 16.55], [-4.34, 0.67, 16.55], [-6.52, 2.7, 16.75], [-4.36, 0.69, 19.52], [-6.49, 7.42, 19.82], [-6.51, 2.73, 19.76], [-4.34, 4.75, 19.91], [-6.48, 2.78, 22.75], [-8.59, 0.09, 22.91], [-8.68, 4.71, 22.97], [-6.41, 6.7, 23.59], [-13.03, 1.82, 6.73], [-2.17, 8.51, 6.78], [-2.17, 3.74, 7.11], [-0.0, 5.84, 7.12], [-2.17, 3.88, 10.03], [-13.03, 1.23, 10.13], [-0.0, 5.98, 10.12], [-2.17, 8.02, 10.32], [0.0, 6.0, 13.18], [-2.17, 3.34, 13.37], [-2.17, 8.03, 13.37], [0.0, 0.69, 13.57], [-2.17, 8.01, 16.36], [0.0, 5.35, 16.55], [0.0, 0.67, 16.55], [-2.17, 2.7, 16.75], [-13.02, 0.68, 19.55], [-2.15, 7.43, 19.68], [-2.17, 2.67, 19.72], [-13.01, 4.74, 19.84], [-2.12, 2.71, 22.64], [-4.34, 0.09, 22.83], [-4.21, 4.77, 22.84], [-2.14, 6.77, 22.91], [-8.68, 1.82, 6.73], [-10.85, 8.51, 6.78], [-10.86, 3.74, 7.11], [-8.69, 5.84, 7.12], [-10.86, 3.88, 10.03], [-8.69, 1.23, 10.13], [-8.69, 5.98, 10.12], [-10.86, 8.02, 10.32], [-8.69, 6.0, 13.18], [-10.86, 3.34, 13.37], [-10.86, 8.03, 13.37], [-8.69, 0.69, 13.57], [-10.86, 8.01, 16.36], [-8.69, 5.35, 16.55], [-8.69, 0.67, 16.55], [-10.86, 2.7, 16.75], [-8.66, 0.68, 19.54], [-10.89, 7.45, 19.82], [-10.85, 2.67, 19.77], [-8.69, 4.79, 20.03], [-10.9, 2.75, 22.74], [-0.1, 0.12, 23.58], [-0.07, 4.8, 22.68], [-10.95, 6.77, 23.22], [-1.13, 4.63, 46.18], [-12.89, 2.29, 46.97], [-4.92, 2.28, 44.57], [-3.31, 4.63, 44.45], [-1.6, 4.61, 42.19], [-13.04, 2.27, 42.19], [-11.38, 2.27, 39.89], [-3.26, 4.61, 39.89], [-1.6, 4.61, 37.59], [-13.04, 2.27, 37.59], [-4.86, 2.27, 35.29], [-3.26, 4.61, 35.29], [-1.6, 4.61, 32.99], [-13.04, 2.27, 32.99], [-4.86, 2.27, 30.69], [-3.26, 4.61, 30.69], [-1.63, 4.75, 28.37], [-0.15, 2.27, 28.45], [-4.43, 2.2, 26.68], [-3.27, 4.62, 26.04], [-7.65, 4.63, 46.18], [-6.37, 2.29, 46.97], [-11.44, 2.28, 44.57], [-9.83, 4.63, 44.45], [-8.12, 4.61, 42.19], [-6.52, 2.27, 42.19], [-4.86, 2.27, 39.89], [-9.78, 4.61, 39.89], [-8.12, 4.61, 37.59], [-6.52, 2.27, 37.59], [-11.38, 2.27, 35.29], [-9.78, 4.61, 35.29], [-8.12, 4.61, 32.99], [-6.52, 2.27, 32.99], [-11.38, 2.27, 30.69], [-9.78, 4.61, 30.69], [-7.99, 4.68, 28.52], [-6.56, 2.24, 28.47], [-10.99, 2.3, 26.79], [-9.49, 4.52, 26.16], [-1.13, 9.32, 46.18], [-12.89, 6.97, 46.97], [-4.92, 6.97, 44.57], [-3.31, 9.32, 44.45], [-1.6, 9.3, 42.19], [-13.04, 6.96, 42.19], [-11.38, 6.96, 39.89], [-3.26, 9.3, 39.89], [-1.6, 9.3, 37.59], [-13.04, 6.96, 37.59], [-4.86, 6.96, 35.29], [-3.26, 9.3, 35.29], [-1.6, 9.3, 32.99], [-13.04, 6.96, 32.99], [-4.86, 6.96, 30.69], [-3.26, 9.3, 30.69], [-1.62, 9.15, 28.38], [-12.89, 6.93, 28.22], [-5.0, 6.93, 25.9], [-3.2, 9.19, 26.05], [-7.65, 9.32, 46.18], [-6.37, 6.97, 46.97], [-11.44, 6.97, 44.57], [-9.83, 9.32, 44.45], [-8.12, 9.3, 42.19], [-6.52, 6.96, 42.19], [-4.86, 6.96, 39.89], [-9.78, 9.3, 39.89], [-8.12, 9.3, 37.59], [-6.52, 6.96, 37.59], [-11.38, 6.96, 35.29], [-9.78, 9.3, 35.29], [-8.12, 9.3, 32.99], [-6.52, 6.96, 32.99], [-11.38, 6.96, 30.69], [-9.78, 9.3, 30.69], [-8.11, 9.24, 28.44], [-6.44, 6.99, 28.36], [-11.0, 6.89, 25.97], [-9.68, -0.02, 26.15]], "largest_force_eV_per_A": 0.041}, "run_times": ["structure search with the learned potential PET-MAD and D3 (152 atoms): 193 s on 16 vCPUs (AMD EPYC).", "r²SCAN+rVV10 potentials and edges of a bulk crystal in our DFT code, 2 runs (2 to 4 atoms): 4 to 5 s each on 16 vCPUs (AMD EPYC).", "HSE06 band edges of a bulk crystal in our DFT code (4 atoms): 32 s on 16 vCPUs (AMD EPYC).", "HSE06 band edges of a bulk crystal in our DFT code (2 atoms): 9 s on 16 vCPUs (AMD EPYC).", "r²SCAN+rVV10 relaxation of a slab in our DFT code, 3 runs (72 to 152 atoms): 53 to 788 s each on 16 vCPUs (AMD EPYC).", "r²SCAN+rVV10 single point of a slab in our DFT code, 3 runs (72 to 152 atoms): 29 to 246 s each on 16 vCPUs (AMD EPYC)."]}